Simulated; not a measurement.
{"film": "amorphous In–Ga–Zn oxide (In:Ga:Zn = 5:1:6)", "defect": "an added H₂ molecule", "series": "H₂ molecules in amorphous In–Ga–Zn oxide (In:Ga:Zn = 5:1:6), from site to site", "method": "Plane-wave PAW DFT in our DFT code, at the one k-point (¼, ¼, ¼) and at the film's own fixed lattice. r²SCAN found the structures, with the middle of a smooth cutoff at 330 eV in the searches and then at 540 eV. HSE06, DD-PBE0 and HISS are single points at those structures, at 510 eV. DD-PBE0 has 1/ε∞ = 0.256 of exact exchange, by the film's calculated ε∞, and HISS is a double range-separated hybrid. An even number of electrons was relaxed without spin, and then tested for a lower magnetic state in r²SCAN, but in the hybrids only at saddles with a narrow gap. \"HSE06, relaxed\" is no single point, but has each structure converged again in HSE06. At each charge DFT relaxed starting structures about the site, and for a full shell that stayed there a learned potential proposed more. The lowest form at the site was taken, which needn't be the lowest in the cell. Where hops were searched, it then settled, step by step, into any lower minimum that it reaches with its electrons kept, either over less than 0.2 eV or, if that minimum is no hop away, by a way no higher than its lowest hop. Values are for the settled form unless they say otherwise. Only intact H₂ was searched, and a split pair may lie lower. Its turning is treated as a harmonic vibration, which is crude in a wide void. A hop moves an O or H by over 1.5 Å to another site, or changes what an H is bonded to. It keeps any trapped electrons at every minimum and saddle on its way, and in r²SCAN has a barrier back of at least 0.15 eV. Its barrier is r²SCAN's highest saddle over the start, with no zero-point energy or correction for images. Where it has several, those within 0.1 eV of that one were tested too, and some lower ones, as where its prefactor is large. Its rate adds the waiting time over any of them that lengthens the wait by a quarter or more in some method. An untested one may still be the slowest. A rate is along that one way, and counts no time in any minimum but the start. A hop's end may fall further. A single hop may be undone, so these aren't the activation energies of diffusion. Climbing-image nudged elastic bands (NEBs) ran towards the likeliest neighbouring minima. A saddle was sought at each hump, and any that converged was relaxed down both sides, until saddles, or NEBs with no hump, joined the two ends, or a few rounds had run. The lowest hops found are given, with each sort of end in turn. Rates are from harmonic transition-state theory with quantum modes and no thermal expansion, times Skodje and Truhlar's tunnelling factor for a parabolic barrier. A prefactor is one saddle's rate divided by exp(−barrier/kT), so it includes the zero-point energy, which the barrier leaves out. Every method's rate has r²SCAN's prefactor, in which any other mode within 15 cm⁻¹ of zero counts as 15. The modes are the whole cell's, at the lower cutoff. Structures and charges are r²SCAN's. In, Ga and Zn count as bonded to O within 2.65, 2.35 and 2.5 Å, and to H within 2.45, 2.2 and 2.25. A bond to O is broken or made if it passes that by 0.15 Å on both sides. Coordinates are in Å from the O, the vacant site, the H or the middle of two H.", "film's_making": "The film is modelled by 7 cubic, periodic and stoichiometric cells of 162 atoms, with no surface and no hydrogen of their own. A learned potential cooled each from a melt, at 10 K/ps from 1,900 to 700 K, at no pressure. 1 more of this film's cells was dropped for beginning to crystallise. r²SCAN relaxed the cells to zero pressure, though a cube keeps a shear stress of about 1 GPa, and aged them: it put a vacancy (neutral, and +2) or a proton at each O, or a hydride beside each metal atom, relaxed, undid that and relaxed again, and kept any form that was over 0.04 eV lower with no O–O or metal–metal bond. A wider search can still find lower ones. A sputtered or ALD film isn't made so, and its structure may differ.", "known_errors": "At 34 sites r²SCAN's search was repeated with twice the effort and another seed. Of their 50 lowest barriers, 37 stayed within 0.05 eV. The rest moved by a median of 24%, and three several-fold, mostly as the defect began in another form. At the full cutoff and with opposite finite differences, 12 hops' r²SCAN prefactors moved by 0.08 of a decade (root mean square; 20%), but the harmonic approximation itself wasn't tested. Converged again in cells eight times as large, in r²SCAN at the lower cutoff, 61 barriers moved by 0.10 eV (root mean square; 12% of their mean), and most where the defect rearranges the film widely. Nine more had saddles whose filled level lay over r²SCAN's conduction edge or within 0.3 eV of it, and at least four of those ionised. Even with their electrons kept at the defect, the nine fell by 25% on average (17% in HSE06 at those structures), and two by over 75%. At the same structures, 31 r²SCAN barriers differed in VASP by 0.05 eV (root mean square; 6%). Against the RPA at the same structures, 36 barriers of defects with H were on average 12% lower in r²SCAN, and 7 to 8% in HSE06 and DD-PBE0, while HISS's scattered by 12%. For 24 of bare vacancies, the root mean square difference was 5% in HSE06 and DD-PBE0, 10% in r²SCAN and 14% in HISS.", "lab_check": "We found no measured barrier or rate that is known to be this defect's, so these values are unchecked. Models of films' anneals and transistors' drift that were built on like calculations have missed their tests against measurements.", "cell": {"atoms": "In30 Ga6 Zn36 O90", "side_Å": 12.75, "film's_density_g/cm³": 6.14}, "site": "cell 4, site 74, an O that was chosen beside its cell's widest void", "charges": [{"charge": "0", "start": {"hydrogen_is": "H₂", "hydrogen": [{"nearest_O_Å": 2.577, "other_H_Å": 0.748, "Bader_charge_e": -0.06}, {"nearest_O_Å": 2.405, "other_H_Å": 0.748, "Bader_charge_e": 0.04}]}, "search": "33 relaxations at neighbouring places, 23 NEBs and 29 saddles", "hops": [{"hop": "from H₂ to one H on metal and a hydroxyl", "saddles_on_the_way": 1, "H_moves_Å": [0.7, 0.92], "film's_change": {"furthest_move": "O by 0.52 Å", "move_over_0.5_Å": "1 O", "bonds_broken": "1 Zn–O"}, "saddle": {"its_unstable_mode_moves_most": "H", "hydrogen": [{"nearest_O_Å": 2.238, "its_metals": "Zn at 2.19 Å (4 O)", "other_H_Å": 0.985, "Bader_charge_e": -0.43}, {"nearest_O_Å": 1.255, "next_O_Å": 2.66, "between_those_O_Å": 2.78, "nearest_O's_metals": "Zn at 1.98 Å (4 O), Zn at 1.98 Å (4 O), In at 2.15 Å (6 O)", "other_H_Å": 0.985, "Bader_charge_e": 0.39}], "atoms_within_3.5_Å_of_the_moving_H_xyz": "H 0.00 0.00 0.00; H 0.23 0.05 -0.96; O -0.25 0.04 1.23; Zn -0.28 2.01 1.31; Zn 2.12 1.14 -0.76; Zn 1.53 -0.43 1.96; O -1.82 1.94 -0.06; In -2.40 0.11 1.22; O 2.70 -0.40 0.24; O -2.54 -0.96 -0.62; O 0.94 2.64 -0.05; In -0.31 2.34 -1.74; Zn -1.30 -2.54 -0.76; O 0.80 -3.07 -0.62; O 1.62 1.53 -2.58; O -1.53 1.04 -2.91", "imaginary_wavenumber_cm⁻¹": 837}, "end": {"hydrogen_is": "one H on metal and a hydroxyl", "hydrogen": [{"nearest_O_Å": 2.436, "its_metals": "Zn at 1.89 Å (4 O), In at 2.19 Å (6 O)", "other_H_Å": 1.457, "Bader_charge_e": -0.51}, {"nearest_O_Å": 1.003, "next_O_Å": 2.65, "between_those_O_Å": 2.78, "nearest_O's_metals": "Zn at 2.04 Å (4 O), Zn at 2.04 Å (4 O), In at 2.21 Å (6 O)", "other_H_Å": 1.457, "Bader_charge_e": 0.56}]}, "end_over_the_start_eV": {"r²SCAN": 0.26, "HSE06": 0.17, "DD-PBE0": 0.17, "HISS": 0.23, "HSE06, relaxed": 0.16}, "barrier_eV": {"r²SCAN": 0.44, "HSE06": 0.42, "DD-PBE0": 0.43, "HISS": 0.51, "HSE06, relaxed": 0.43}, "barrier's_range_across_methods": {"eV": 0.09, "percent_of_their_mean": 19}, "zero-point_change_eV": -0.05, "rates": {"100 °C": {"prefactor_THz": 23.0, "log10_of_the_rate_per_second": {"r²SCAN": 7.5, "HSE06": 7.6, "DD-PBE0": 7.5, "HISS": 6.5, "HSE06, relaxed": 7.6}, "range_in_decades": 1.2, "H's_rate_over_D's": 3.1}, "250 °C": {"prefactor_THz": 9.4, "log10_of_the_rate_per_second": {"r²SCAN": 8.8, "HSE06": 8.9, "DD-PBE0": 8.8, "HISS": 8.1, "HSE06, relaxed": 8.9}, "range_in_decades": 0.8, "H's_rate_over_D's": 2.5}, "400 °C": {"prefactor_THz": 5.7, "log10_of_the_rate_per_second": {"r²SCAN": 9.5, "HSE06": 9.6, "DD-PBE0": 9.5, "HISS": 8.9, "HSE06, relaxed": 9.6}, "range_in_decades": 0.6, "H's_rate_over_D's": 2.2}}}, {"hop": "from H₂ to one H on metal and a hydroxyl", "saddles_on_the_way": 1, "H_moves_Å": [0.77, 1.73], "film's_change": {"furthest_move": "Zn by 0.43 Å", "bonds_broken": "1 Zn–O"}, "saddle": {"its_unstable_mode_moves_most": "H", "hydrogen": [{"nearest_O_Å": 2.258, "its_metals": "Ga at 1.95 Å (4 O)", "other_H_Å": 0.977, "Bader_charge_e": -0.41}, {"nearest_O_Å": 1.284, "next_O_Å": 2.46, "between_those_O_Å": 2.89, "nearest_O's_metals": "Zn at 2.06 Å (4 O), Zn at 2.07 Å (5 O), In at 2.19 Å (6 O), Zn at 2.44 Å (5 O)", "other_H_Å": 0.977, "Bader_charge_e": 0.38}], "atoms_within_3.5_Å_of_the_moving_H_xyz": "H 0.00 0.00 0.00; H 0.86 0.22 -0.41; O -1.10 -0.42 0.51; Zn -0.07 -2.20 0.33; Ga 0.31 -0.05 -2.25; O 0.21 -1.84 -1.63; O -0.38 1.73 -1.84; Zn -1.89 1.67 -0.47; O -0.61 2.46 1.05; In -1.19 0.72 2.38; Zn -2.86 -1.20 -0.22; O 0.85 0.64 2.97; In 0.86 2.99 -0.63; O 2.02 -2.53 0.52", "imaginary_wavenumber_cm⁻¹": 958}, "end": {"hydrogen_is": "one H on metal and a hydroxyl", "hydrogen": [{"nearest_O_Å": 2.447, "its_metals": "Ga at 1.63 Å (4 O)", "other_H_Å": 1.721, "Bader_charge_e": -0.45}, {"nearest_O_Å": 0.981, "next_O_Å": 2.62, "between_those_O_Å": 2.97, "nearest_O's_metals": "Zn at 2.07 Å (5 O), Zn at 2.09 Å (4 O), In at 2.25 Å (6 O)", "other_H_Å": 1.721, "Bader_charge_e": 0.56}]}, "end_over_the_start_eV": {"r²SCAN": 0.32, "HSE06": 0.19, "DD-PBE0": 0.19, "HISS": 0.19, "HSE06, relaxed": 0.19}, "barrier_eV": {"r²SCAN": 0.73, "HSE06": 0.7, "DD-PBE0": 0.71, "HISS": 0.81, "HSE06, relaxed": 0.71}, "barrier's_range_across_methods": {"eV": 0.11, "percent_of_their_mean": 15}, "zero-point_change_eV": -0.02, "rates": {"100 °C": {"prefactor_THz": 12.0, "log10_of_the_rate_per_second": {"r²SCAN": 3.3, "HSE06": 3.6, "DD-PBE0": 3.5, "HISS": 2.1, "HSE06, relaxed": 3.6}, "range_in_decades": 1.5, "H's_rate_over_D's": 3.0}, "250 °C": {"prefactor_THz": 5.2, "log10_of_the_rate_per_second": {"r²SCAN": 5.7, "HSE06": 5.9, "DD-PBE0": 5.8, "HISS": 4.9, "HSE06, relaxed": 5.9}, "range_in_decades": 1.1, "H's_rate_over_D's": 2.5}, "400 °C": {"prefactor_THz": 3.2, "log10_of_the_rate_per_second": {"r²SCAN": 7.1, "HSE06": 7.2, "DD-PBE0": 7.2, "HISS": 6.4, "HSE06, relaxed": 7.2}, "range_in_decades": 0.8, "H's_rate_over_D's": 2.2}}}, {"hop": "H₂ moves to another place", "saddles_on_the_way": 2, "H_moves_Å": [3.72, 3.12], "film's_change": {"furthest_move": "Zn by 1.26 Å", "move_over_0.5_Å": "1 Zn and 2 O", "bonds_broken": "3 Zn–O", "bonds_made": "1 Zn–O"}, "saddle": {"its_unstable_mode_moves_most": "H", "hydrogen": [{"nearest_O_Å": 1.97, "its_metals": "Zn at 1.91 Å (3 O), Zn at 2.12 Å (4 O)", "other_H_Å": 0.766, "Bader_charge_e": -0.02}, {"nearest_O_Å": 2.082, "its_metals": "Zn at 1.93 Å (3 O), Zn at 2.21 Å (4 O)", "other_H_Å": 0.766, "Bader_charge_e": 0.0}], "atoms_within_3.5_Å_of_the_moving_H_xyz": "H 0.00 0.00 0.00; H -0.30 0.68 0.18; Zn 0.72 1.05 -1.42; O 0.74 -1.61 0.85; Zn -0.63 -0.64 1.92; O -1.08 -1.12 -1.79; Zn 2.37 -0.60 0.90; O 2.39 0.04 -1.05; O -0.89 1.42 2.03; O -0.78 2.28 -1.19; In -0.04 -2.66 -0.74; Zn -2.63 -1.27 -0.54; O -2.20 -1.66 1.36; Zn -2.42 1.33 -1.82; Zn 0.92 1.52 2.88; In -0.71 3.22 0.77; O 1.36 3.02 1.15", "imaginary_wavenumber_cm⁻¹": 60}, "end": {"hydrogen_is": "H₂", "hydrogen": [{"nearest_O_Å": 1.915, "its_metals": "Zn at 2.11 Å (4 O)", "other_H_Å": 0.765, "Bader_charge_e": 0.09}, {"nearest_O_Å": 2.323, "its_metals": "Zn at 1.98 Å (4 O), Zn at 2.23 Å (4 O)", "other_H_Å": 0.765, "Bader_charge_e": -0.11}]}, "end_over_the_start_eV": {"r²SCAN": 0.9, "HSE06": 0.96, "DD-PBE0": 0.96, "HISS": 1.05, "HSE06, relaxed": 0.96}, "barrier_eV": {"r²SCAN": 1.13, "HSE06": 1.14, "DD-PBE0": 1.15, "HISS": 1.18, "HSE06, relaxed": 1.15}, "barrier's_range_across_methods": {"eV": 0.05, "percent_of_their_mean": 4}, "zero-point_change_eV": 0.04, "rates": {"100 °C": {"prefactor_THz": 0.52, "log10_of_the_rate_per_second": {"r²SCAN": -3.6, "HSE06": -3.7, "DD-PBE0": -3.8, "HISS": -4.3, "HSE06, relaxed": -3.8}, "range_in_decades": 0.7, "H's_rate_over_D's": 0.8}, "250 °C": {"prefactor_THz": 0.65, "log10_of_the_rate_per_second": {"r²SCAN": 0.9, "HSE06": 0.8, "DD-PBE0": 0.8, "HISS": 0.4, "HSE06, relaxed": 0.8}, "range_in_decades": 0.5, "H's_rate_over_D's": 1.0}, "400 °C": {"prefactor_THz": 0.71, "log10_of_the_rate_per_second": {"r²SCAN": 3.4, "HSE06": 3.3, "DD-PBE0": 3.3, "HISS": 3.0, "HSE06, relaxed": 3.3}, "range_in_decades": 0.4, "H's_rate_over_D's": 1.0}}}]}], "note_on_the_runs": "A run of rough relaxations has up to four, with the time of all and the steps of the longest.", "run_times": ["rough r²SCAN relaxations of a search, in our DFT code, 9 runs (164 atoms): 80 to 438 s each on 8 vCPUs (AMD EPYC, Intel Xeon).", "rough r²SCAN bands, with their saddles and descents, in our DFT code, 23 runs (164 atoms): 232 to 2,001 s each on 8 vCPUs (AMD EPYC, Intel Xeon).", "r²SCAN saddle search and single point, in our DFT code, 3 runs (164 atoms): 187 to 290 s each on 8 vCPUs (AMD EPYC).", "single points in HSE06, DD-PBE0, HISS, with the search for lower states, in our DFT code, 6 runs (164 atoms): 36 to 49 s each on one H200.", "HSE06 saddle search and single point, in our DFT code, 3 runs (164 atoms): 25 to 31 s each on one H200.", "r²SCAN relaxation and single point, in our DFT code, 3 runs (164 atoms): 154 to 193 s each on 8 vCPUs (AMD EPYC).", "HSE06 relaxation and single point, in our DFT code (164 atoms): 21 s on one H200.", "the whole cell's rough r²SCAN force constants, by finite differences, in our DFT code, 4 runs (164 atoms): 166 to 177 s each on one H200.", "HSE06 relaxation and single point, in our DFT code, 2 runs (164 atoms): 24 to 25 s each on one H100."]}